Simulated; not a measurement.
{"formula": "CaYF5", "space_group": "C2/c", "property": "effective masses", "method": {"name": "r²SCAN without spin–orbit coupling or phonons, as the bare bands' conductivity masses, averaged over each edge's carriers at 300 K", "program": "The DFT code and BoltzTraP2 26.3.1", "known_error": "We have no test on bands as narrow as its holes', whose masses depend strongly on the functional, and whose real carriers often hop as small polarons, while in our tests the electrons' masses of 12 semiconductors were 8% off HSE06's."}, "notes": ["A carrier's mass is the harmonic mean over directions.", "The distance to the next band is the least at one k-point, among the states within 0.1 eV of the edge.", "The remaining notes are on the crystal's structure and ground state.", "The gap of a halide in r²SCAN is typically 25 to 35% too narrow, by our tests."], "structure": {"cell": {"a": 4.204, "b": 15.231, "c": 5.536, "beta": 94.11}, "sites": [["Ca", "4e", 0, 0.1804, 0.25], ["Y", "4e", 0, 0.4222, 0.25], ["F", "4e", 0, 0.8721, 0.25], ["F", "8f", 0.0019, 0.3054, 0.9957], ["F", "8f", 0.2406, 0.4576, 0.6119]], "relaxed_in": "r²SCAN", "starting_structure": "a guess, made by putting other elements into another crystal's structure, and relaxing or resizing it with learned potentials"}, "values": {"electron_mass_mₑ": 2.2, "electron_masses_by_direction_mₑ": {"normal to the bc plane": 1.4, "along b": 2.5, "along c": 3.9}, "electron_density_of_states_mass_mₑ": 2.3, "effective_density_of_conduction_states_at_300_K_per_cm3": 8.7e+19, "conduction_bottom_at": "Γ", "distance_to_the_next_conduction_band_eV": 0.0, "hole_mass_mₑ": 3.7, "hole_masses_by_direction_mₑ": {"at 22° from a": 2.1, "at 13° from [101]": 4.6, "along b": 8.8}, "hole_density_of_states_mass_mₑ": 3.5, "effective_density_of_valence_states_at_300_K_per_cm3": 1.6e+20, "valence_top_at": "Γ", "distance_to_the_next_valence_band_eV": 0.16}, "ground_state": {"method": "r²SCAN", "program": "dft", "energy_above_hull_meV_per_atom": 51, "magnetic_order": "none"}, "run_times": {"this_property": ["r²SCAN single point with band energies, 5 runs (14 atoms, 48 k-points): from 7 s (bands at 103 k-points) to 16 s (bands at 320 k-points) on 16 vCPUs (AMD EPYC), summing to 55 s.", "BoltzTraP2, band interpolation and Boltzmann transport (14 atoms, 8 bands, 527 irreducible k-points): 10 s on 4 vCPUs (AMD EPYC).", "Together these used 15 vCPU-minutes."]}}